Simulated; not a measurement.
{"material": "P2₁3 CoSi(110) on I-42d ZnSnSb₂(110)", "family": "metals on semiconductors and insulators", "design": {"substrate": "ZnSnSb2", "film": "CoSi", "fit": 1}, "method": "One abrupt interface between two stoichiometric slabs in vacuum, at 0 K, with the film strained to the substrate. Indices are on the axes of each space group's standard setting. Each crystal was relaxed beforehand in r²SCAN+rVV10 in VASP. The learned potential PET-MAD ranked its faces and endings, and with D3 chose the arrangement, and but for magnetic metals and some other magnets set the film's thinning and inner displacements and each slab's far face, which DFT holds as they are. r²SCAN+rVV10 in our DFT code (PAW, 480 eV, dipole correction) relaxed up to 6 Å on each side of the interface, and the same atoms of each slab alone, for up to three pairs of endings. The values are those of the pair with the highest work of separation less the cost of its two cuts, which is the potential's less what the bare slabs gain in DFT. Band edges are those of the unstrained bulk crystals in HSE06, plus any spin–orbit shift from r²SCAN in VASP, lined up by the atoms' potentials in each slab's middle, and followed to the interface along any field there.", "check_against_measurements": {"summary": "The barriers were compared with published measurements on 249 pairs, whatever face was measured and with a pair's two barriers related by its measured gap, and were 0.45 eV off for electrons and 0.53 for holes (root mean square), with the largest misses on wide gaps. Their differences between two substrates under one metal beat predicting none, though for electrons only narrowly without the gaps of over 5 eV, but those between two metals on one substrate didn't: they were 0.44 eV off against 0.38, though 70% of those measured at 0.2 eV or more had the right sign. The works were compared with those of 62 pairs, mostly from liquid drops on ceramics or glass and then raised by 28% (the median by which the solid metals' calculated surface energies exceed their liquids' measured surface tensions), and were 0.76 J/m² too high on average, most of all on nitrides, SiC and diamond, and their differences were worse than predicting none (1.04 against 0.54 J/m²). The dipole is unchecked. Where two metals' barriers were calculated to differ by 0.65 eV or more, the measured difference was typically a third of that, so a ranking of metals is the calculation's, and may not hold in real contacts. The 25 electron barriers that were calculated at 0.6 eV or less, with 1.5 eV or more for holes, were 0.5 eV too low on average. About a fifth of the library was added after this comparison: most of its magnets, ordered alloys and semimetals, every crystal of over 24 atoms, and those with Pr, Nd or a noble gas. Eleven electron barriers with those metals, seven of them Cr's, were then 0.77 eV off, or 0.43 without Cr on BN, which was 2.2 eV too low. Three more were stopped unfinished.", "properties": {"electron barrier": {"bar": "missed, with an error in a change of substrate of 0.63 eV, against a bar of 0.40 and 1.31 for predicting no change", "least_change_taken_as_resolved": "0.65 eV"}, "hole barrier": {"bar": "missed, with an error in a change of substrate of 0.80 eV, against a bar of 0.40 and 1.71 for predicting no change", "least_change_taken_as_resolved": "0.8 eV"}}, "failed": {"a barrier's change between two metals on one substrate": "an error of 0.44 eV, against a bar of 0.40 and 0.38 for predicting no change", "work of separation": "an error in a change of 1.04 J/m², against a bar of 0.45 and 0.54 for predicting no change"}}, "known_limit": "Against measurements of liquid metals on crystals with a gap, this method's works of separation did worse than predicting no change. They are those of ideal, clean faces, and can be many times the measured ones, above all on diamond, SiC and nitrides. Our DFT code often warns that a k-mesh, which is shifted off Γ, lacks the crystal's symmetry. For 107 bulk crystals with that warning, the HSE06 gaps were within 0.1 eV of VASP's. Its effect on the slabs is untested.", "warnings": ["Nothing tests how far the two crystals would react in time, or whether this interface could be grown. Other faces, endings or oxygen contents can give very different values."], "caution": "Some of these results are doubtful; see the notes after them.", "substrate": {"formula": "ZnSnSb2", "space_group": "I-42d", "lattice_lengths_A": [6.287, 6.287, 12.616], "face": "(110)", "cells_in_the_ending": 1, "outer_planes_before_relaxing": "ZnSnSb₂, ZnSnSb₂ at 2.3 Å", "on_the_relaxed_bare_face": "each element's outermost atom lies at a depth of 0.0 Å for Sb, 0.8 Å for Sn and 0.8 Å for Zn", "hse06_gap_eV": 0.36, "r2scan_rvv10_gap_without_spin_orbit_coupling_eV": 0.23, "spin_orbit_coupling_included": true, "bare_ionisation_energy_eV": 4.61, "bare_electron_affinity_eV": 4.24}, "film": {"formula": "CoSi", "space_group": "P2_13", "lattice_lengths_A": [4.376, 4.376, 4.376], "face": "(110)", "cells_in_the_ending": 1, "outer_planes_before_relaxing": "Si, CoSi at 0.6 Å, Co₂ at 1.4 Å, CoSi at 2.1 Å", "on_the_relaxed_bare_face": "each element's outermost atom lies at a depth of 0.0 Å for Si and 0.6 Å for Co", "note": "The lattice lengths are the unstrained crystal's, and the bare levels the strained film's.", "bare_work_function_eV": 5.15}, "fit": "2 cells of CoSi(110) on 1 of ZnSnSb₂(110), with [1-11] along [1-11], in 56.1 Å² and 104 atoms; the film is strained by +1.9% and +1.6% in the plane and −1.0% along its normal", "values": {"electron_barrier_eV": 0.4, "hole_barrier_eV": -0.04, "work_of_separation_J_per_m2": 1.48, "shortest_distance_across_A": 2.48, "interface_dipole_eV": 0.51}, "standard_errors": {"electron_barrier_eV": 0.2, "hole_barrier_eV": 0.2, "interface_dipole_eV": 0.2}, "definitions": {"electron_barrier_eV": "The substrate's conduction edge less the Fermi level.", "hole_barrier_eV": "The Fermi level less the substrate's valence edge.", "work_of_separation_J_per_m2": "The energy to part the interface into two relaxed slabs, with the film still strained.", "shortest_distance_across_A": "The shortest distance between an atom of the substrate and one of the film.", "interface_dipole_eV": "How far joining raises the film's levels against the substrate's, from where a common vacuum level puts them.", "standard_errors": "Rough allowances for tied endings, a field in a slab, charge in r²SCAN's bands or a semimetal's gap on the k-mesh. They aren't statistical, and leave out the method's own error."}, "search": ["the learned potential PET-MAD, with D3's dispersion, relaxed 32 placings, and has a work of separation of 1.54 J/m² for this one", "ZnSnSb₂ ends, before relaxing and in one cell of its face, in ZnSnSb₂, ZnSnSb₂ at 2.3 Å", "CoSi ends, before relaxing and in one cell of its face, in Si, CoSi at 0.6 Å, Co₂ at 1.4 Å, CoSi at 2.1 Å", "CoSi is chiral, and the search may have laid it in either hand"], "other_endings": [], "bonding": "shortest distance across 2.48 Å (Co–Zn, the film's atom first); contacts within 1.17 times their covalent radii and 0.7 Å of both atoms' shortest: Co–Zn 3.6 per nm² at 2.48–2.84 Å, Si–Zn 1.8 per nm² at 2.62 Å, Co–Sn 3.6 per nm² at 2.63–2.99 Å, Si–Sb 3.6 per nm² at 2.64–2.70 Å, Co–Sb 3.6 per nm² at 2.69–2.72 Å, Si–Sn 1.8 per nm² at 2.72 Å", "structure": {"cell_A": [[7.717, 0.0, 0.0], [-2.595, 7.268, 0.0], [0.0, 0.0, 48.0]], "symbols": "Sb Zn Sn Sb Sb Zn Sn Sb Sb Zn Sn Sb Sb Zn Sn Sb Sb Zn Sn Sb Sb Zn Sn Sb Sb Zn Sn Sb Sb Zn Sn Sb Sb Zn Sn Sb Sb Zn Sn Sb Si Co Si Co Co Co Si Si Si Co Si Co Co Co Si Si Si Co Si Co Co Co Si Si Si Co Si Co Co Co Si Si Si Co Si Co Co Co Si Si Si Co Si Co Co Co Si Si Si Co Si Co Co Co Si Si Si Co Si Co Co Co Si Si", "substrate_atoms": 40, "positions_from_the_learned_potential_A": [[3.66, 2.76, 7.38], [3.43, 0.21, 8.14], [6.1, 3.93, 8.13], [-1.46, 6.55, 7.34], [2.65, 6.46, 9.72], [-2.51, 7.2, 9.68], [2.55, 3.64, 9.82], [-0.06, 2.57, 9.98], [-1.38, 6.27, 11.91], [-1.3, 3.63, 12.05], [3.86, 0.0, 12.05], [3.92, 2.82, 12.17], [0.06, 2.82, 14.16], [2.56, 3.63, 14.27], [0.0, 0.0, 14.27], [2.48, 6.26, 14.39], [3.78, 2.63, 16.38], [1.26, 7.27, 16.5], [-1.3, 3.63, 16.5], [-1.24, 6.46, 16.62], [2.62, 6.46, 18.6], [0.0, 0.0, 18.72], [2.56, 3.63, 18.72], [-0.08, 2.63, 18.84], [-1.37, 6.26, 20.82], [-1.3, 3.63, 20.94], [3.86, 0.0, 20.94], [3.92, 2.82, 21.06], [0.06, 2.83, 23.05], [2.54, 3.64, 23.11], [7.71, 0.01, 23.17], [2.48, 6.26, 23.29], [3.86, 2.61, 25.11], [3.81, 0.02, 25.37], [-1.27, 3.65, 25.41], [-1.29, 6.47, 25.54], [2.49, 6.43, 27.55], [5.11, 6.82, 27.84], [2.74, 3.5, 27.53], [0.07, 2.41, 27.67], [4.41, 7.0, 40.66], [0.14, 1.89, 40.1], [-0.69, 4.02, 40.09], [0.16, 6.1, 39.47], [5.27, 5.29, 39.3], [1.23, 3.82, 38.55], [1.02, 0.17, 38.81], [-0.64, 2.34, 38.05], [-0.67, 5.08, 37.69], [5.26, 3.7, 37.11], [4.5, 5.86, 37.12], [0.13, 0.71, 36.46], [0.13, 3.43, 36.21], [-1.35, 5.64, 35.58], [0.96, 5.64, 35.6], [4.49, 4.16, 35.03], [4.49, 6.88, 34.64], [0.13, 1.87, 34.07], [-0.65, 4.05, 34.06], [0.12, 6.17, 33.45], [5.27, 5.25, 33.2], [1.22, 3.82, 32.54], [0.97, 0.2, 32.55], [-0.62, 2.33, 31.97], [-0.64, 5.06, 31.64], [5.28, 3.68, 31.11], [4.48, 5.9, 30.92], [0.18, 0.72, 30.37], [0.07, 3.43, 30.13], [-1.3, 5.69, 29.59], [0.95, 5.58, 29.56], [4.83, 4.18, 29.01], [1.85, 3.37, 40.66], [2.7, 5.52, 40.1], [4.47, 0.39, 40.09], [5.32, 2.46, 39.47], [2.71, 1.65, 39.3], [6.38, 0.18, 38.55], [3.58, 3.8, 38.81], [1.92, 5.97, 38.05], [4.48, 1.45, 37.69], [2.7, 0.07, 37.11], [1.94, 2.22, 37.12], [2.7, 4.34, 36.46], [2.69, 7.07, 36.21], [3.81, 2.01, 35.58], [6.11, 2.0, 35.6], [1.93, 0.53, 35.03], [1.93, 3.25, 34.64], [2.69, 5.51, 34.07], [4.51, 0.41, 34.06], [5.27, 2.53, 33.44], [2.71, 1.62, 33.2], [6.38, 0.18, 32.53], [3.53, 3.83, 32.55], [1.94, 5.97, 31.96], [4.49, 1.43, 31.61], [2.72, 0.07, 31.1], [1.92, 2.27, 30.91], [2.76, 4.37, 30.39], [2.65, 7.08, 30.13], [3.79, 2.06, 29.51], [6.05, 1.95, 29.61], [2.12, 0.49, 29.0]], "relaxed_positions_A": [[3.66, 2.76, 7.38], [3.43, 0.21, 8.14], [6.1, 3.93, 8.13], [-1.46, 6.55, 7.34], [2.65, 6.46, 9.72], [-2.51, 7.2, 9.68], [2.55, 3.64, 9.82], [-0.06, 2.57, 9.98], [-1.38, 6.27, 11.91], [-1.3, 3.63, 12.05], [3.86, 0.0, 12.05], [3.92, 2.82, 12.17], [0.06, 2.82, 14.16], [2.56, 3.63, 14.27], [0.0, 0.0, 14.27], [2.48, 6.26, 14.39], [3.78, 2.63, 16.38], [1.26, 7.27, 16.5], [-1.3, 3.63, 16.5], [-1.24, 6.46, 16.62], [2.62, 6.46, 18.6], [0.0, 0.0, 18.72], [2.56, 3.63, 18.72], [-0.08, 2.63, 18.84], [-1.37, 6.26, 20.82], [-1.3, 3.63, 20.94], [3.86, 0.0, 20.94], [3.92, 2.82, 21.06], [0.05, 2.81, 23.04], [2.53, 3.62, 23.12], [7.72, -0.01, 23.16], [2.49, 6.24, 23.28], [3.84, 2.58, 25.13], [3.84, -0.01, 25.36], [-1.29, 3.64, 25.37], [-1.26, 6.46, 25.51], [2.55, 6.33, 27.53], [5.14, 6.81, 27.8], [2.66, 3.42, 27.55], [0.0, 2.37, 27.61], [4.41, 7.04, 40.69], [0.14, 1.92, 40.13], [-0.69, 4.06, 40.12], [0.16, 6.13, 39.49], [5.26, 5.32, 39.33], [1.23, 3.85, 38.58], [1.02, 0.21, 38.84], [-0.65, 2.37, 38.08], [-0.68, 5.12, 37.71], [5.26, 3.74, 37.13], [4.5, 5.89, 37.15], [0.13, 0.74, 36.49], [0.13, 3.47, 36.24], [-1.35, 5.68, 35.6], [0.96, 5.67, 35.63], [4.49, 4.2, 35.05], [4.49, 6.91, 34.66], [0.14, 1.9, 34.09], [-0.66, 4.08, 34.08], [0.12, 6.21, 33.47], [5.26, 5.29, 33.2], [1.21, 3.85, 32.54], [0.97, 0.23, 32.55], [-0.62, 2.36, 31.98], [-0.65, 5.08, 31.66], [5.31, 3.7, 31.12], [4.48, 5.94, 30.92], [0.2, 0.77, 30.35], [0.04, 3.44, 30.11], [-1.3, 5.69, 29.6], [0.94, 5.58, 29.57], [4.83, 4.18, 29.02], [1.85, 3.4, 40.69], [2.7, 5.56, 40.13], [4.47, 0.42, 40.12], [5.31, 2.5, 39.49], [2.7, 1.69, 39.33], [6.38, 0.22, 38.58], [3.58, 3.84, 38.84], [1.91, 6.01, 38.08], [4.48, 1.48, 37.71], [2.7, 0.1, 37.13], [1.94, 2.26, 37.15], [2.69, 4.38, 36.49], [2.69, 7.1, 36.24], [3.8, 2.04, 35.6], [6.11, 2.04, 35.63], [1.92, 0.57, 35.05], [1.93, 3.28, 34.66], [2.7, 5.54, 34.09], [4.5, 0.45, 34.08], [5.27, 2.57, 33.46], [2.7, 1.66, 33.2], [6.37, 0.22, 32.54], [3.52, 3.86, 32.56], [1.94, 5.99, 31.98], [4.49, 1.45, 31.63], [2.74, 0.08, 31.12], [1.92, 2.31, 30.91], [2.78, 4.41, 30.37], [2.62, 7.09, 30.11], [3.78, 2.08, 29.51], [6.04, 1.94, 29.6], [2.13, 0.5, 29.03]], "largest_force_eV_per_A": 0.03}, "notes_on_the_results": {"warnings": ["r²SCAN all but closes ZnSnSb₂'s gap, so its edges are less sure.", "The Fermi level has reached r²SCAN's own valence band, whose carriers hold it back, so the barriers are less sure. The edges are read just behind the relaxed atoms.", "A negative barrier's size isn't reliable, since the edges were corrected after the charge had settled, and the k-mesh misses the band's extremum. It means that there is little or no barrier, and that the other is about the gap."]}, "run_times": ["structure search with the learned potential PET-MAD and D3 (104 atoms): 342 s on 16 vCPUs (AMD EPYC).", "r²SCAN+rVV10 potentials and edges of a bulk crystal in our DFT code (8 atoms): 10 s on 16 vCPUs (AMD EPYC).", "HSE06 band edges of a bulk crystal in our DFT code (8 atoms): 34 s on 16 vCPUs (Intel Xeon).", "r²SCAN+rVV10 relaxation of a slab in our DFT code, 3 runs (40 to 104 atoms): 28 to 212 s each on 16 vCPUs (AMD EPYC, Intel Xeon).", "r²SCAN+rVV10 single point of a slab in our DFT code, 3 runs (40 to 104 atoms): 89 to 423 s each on 16 vCPUs (AMD EPYC, Intel Xeon)."]}